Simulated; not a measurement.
{"material": "I4/mmm Gd₂BiO₂(001) on C2/c ZrMo₂O₈(001)", "family": "metals on semiconductors and insulators", "design": {"substrate": "ZrMo2O8", "film": "Gd2BiO2", "fit": 1}, "method": "One abrupt interface between two stoichiometric slabs in vacuum, at 0 K, with the film strained to the substrate. Indices are on the axes of each space group's standard setting. Each crystal was relaxed beforehand in r²SCAN+rVV10 in VASP. The learned potential PET-MAD ranked its faces and endings, and with D3 chose the arrangement, and but for magnetic metals and some other magnets set the film's thinning and inner displacements and each slab's far face, which DFT holds as they are. r²SCAN+rVV10 in our DFT code (PAW, 480 eV, dipole correction) relaxed up to 6 Å on each side of the interface, and the same atoms of each slab alone, for up to three pairs of endings. The values are those of the pair with the highest work of separation less the cost of its two cuts, which is the potential's less what the bare slabs gain in DFT. Band edges are those of the unstrained bulk crystals in HSE06, plus any spin–orbit shift from r²SCAN in VASP, lined up by the atoms' potentials in each slab's middle, and followed to the interface along any field there.", "check_against_measurements": {"summary": "The barriers were compared with published measurements on 249 pairs, whatever face was measured and with a pair's two barriers related by its measured gap, and were 0.45 eV off for electrons and 0.53 for holes (root mean square), with the largest misses on wide gaps. Their differences between two substrates under one metal beat predicting none, though for electrons only narrowly without the gaps of over 5 eV, but those between two metals on one substrate didn't: they were 0.44 eV off against 0.38, though 70% of those measured at 0.2 eV or more had the right sign. The works were compared with those of 62 pairs, mostly from liquid drops on ceramics or glass and then raised by 28% (the median by which the solid metals' calculated surface energies exceed their liquids' measured surface tensions), and were 0.76 J/m² too high on average, most of all on nitrides, SiC and diamond, and their differences were worse than predicting none (1.04 against 0.54 J/m²). The dipole is unchecked. Where two metals' barriers were calculated to differ by 0.65 eV or more, the measured difference was typically a third of that, so a ranking of metals is the calculation's, and may not hold in real contacts. The 25 electron barriers that were calculated at 0.6 eV or less, with 1.5 eV or more for holes, were 0.5 eV too low on average. About a fifth of the library was added after this comparison: most of its magnets, ordered alloys and semimetals, every crystal of over 24 atoms, and those with Pr, Nd or a noble gas. Eleven electron barriers with those metals, seven of them Cr's, were then 0.77 eV off, or 0.43 without Cr on BN, which was 2.2 eV too low. Three more were stopped unfinished.", "properties": {"electron barrier": {"bar": "missed, with an error in a change of substrate of 0.63 eV, against a bar of 0.40 and 1.31 for predicting no change", "least_change_taken_as_resolved": "0.65 eV"}, "hole barrier": {"bar": "missed, with an error in a change of substrate of 0.80 eV, against a bar of 0.40 and 1.71 for predicting no change", "least_change_taken_as_resolved": "0.8 eV"}}, "failed": {"a barrier's change between two metals on one substrate": "an error of 0.44 eV, against a bar of 0.40 and 0.38 for predicting no change", "work of separation": "an error in a change of 1.04 J/m², against a bar of 0.45 and 0.54 for predicting no change"}}, "known_limit": "Against measurements of liquid metals on crystals with a gap, this method's works of separation did worse than predicting no change. They are those of ideal, clean faces, and can be many times the measured ones, above all on diamond, SiC and nitrides. Where our DFT code holds a lanthanide's 4f shell in the core, it uses pslibrary's PAW files with an added f projector. That projector was set by agreement with VASP, so a repeat in VASP isn't wholly independent.", "warnings": ["The 4f electrons of Gd are held in the core, as for a trivalent atom, by pslibrary's PAW files with an added f projector that was set by agreement with VASP.", "Nothing tests how far the two crystals would react in time, or whether this interface could be grown. Other faces, endings or oxygen contents can give very different values."], "caution": "Some of these results are doubtful; see the notes after them.", "substrate": {"formula": "ZrMo2O8", "space_group": "C2/c", "lattice_lengths_A": [11.479, 7.852, 7.46], "face": "(001)", "cells_in_the_ending": 1, "outer_planes_before_relaxing": "O₂, O₂ at 0.8 Å, ZrMo₂ at 1.2 Å, O₂ at 1.6 Å", "on_the_relaxed_bare_face": "each element's outermost atom lies at a depth of 0.0 Å for O, 1.2 Å for Zr and 1.3 Å for Mo", "hse06_gap_eV": 4.33, "r2scan_rvv10_gap_without_spin_orbit_coupling_eV": 3.3, "spin_orbit_coupling_included": true, "bare_ionisation_energy_eV": 9.1, "bare_electron_affinity_eV": 4.77}, "film": {"formula": "Gd2BiO2", "space_group": "I4/mmm", "lattice_lengths_A": [3.882, 3.882, 13.511], "face": "(001)", "cells_in_the_ending": 1, "outer_planes_before_relaxing": "Gd, O₂ at 1.1 Å, Gd at 2.3 Å", "on_the_relaxed_bare_face": "each element's outermost atom lies at a depth of 0.0 Å for Gd, 1.0 Å for O and 4.3 Å for Bi", "note": "The lattice lengths are the unstrained crystal's, and the bare levels the strained film's.", "bare_work_function_eV": 3.99}, "fit": "6 cells of Gd₂BiO₂(001) on 2 of ZrMo₂O₈(001), with [010] along [010], in 90.1 Å² and 192 atoms; the film is strained by +1.1% and −1.4% in the plane and +0.2% along its normal", "values": {"electron_barrier_eV": 0.47, "hole_barrier_eV": 3.86, "work_of_separation_J_per_m2": 2.9, "shortest_distance_across_A": 2.25, "interface_dipole_eV": -1.25}, "standard_errors": {}, "definitions": {"electron_barrier_eV": "The substrate's conduction edge less the Fermi level.", "hole_barrier_eV": "The Fermi level less the substrate's valence edge.", "work_of_separation_J_per_m2": "The energy to part the interface into two relaxed slabs, with the film still strained.", "shortest_distance_across_A": "The shortest distance between an atom of the substrate and one of the film.", "interface_dipole_eV": "How far joining raises the film's levels against the substrate's, from where a common vacuum level puts them."}, "search": ["the learned potential PET-MAD, with D3's dispersion, relaxed 32 placings of 2 pairs of endings, and has a work of separation of 2.96 J/m² for this one", "ZrMo₂O₈ ends, before relaxing and in one cell of its face, in O₂, O₂ at 0.8 Å, ZrMo₂ at 1.2 Å, O₂ at 1.6 Å", "Gd₂BiO₂ ends, before relaxing and in one cell of its face, in Gd, O₂ at 1.1 Å, Gd at 2.3 Å", "the potential has no spin, and was given Y in place of Gd"], "other_endings": [], "bonding": "shortest distance across 2.25 Å (Gd–O, the film's atom first); contacts within 1.17 times their covalent radii and 0.7 Å of both atoms' shortest: Gd–O 17.8 per nm² at 2.25–2.83 Å, Gd–Mo 1.1 per nm² at 3.08 Å", "structure": {"cell_A": [[-4.434, 6.481, 0.0], [-9.474, -6.481, 0.0], [0.0, 0.0, 44.8]], "symbols": "O O O O Mo Zr Mo O O O O O O O O Mo Zr Mo O O O O O O O O Mo Zr Mo O O O O O O O O Mo Zr Mo O O O O O O O O Mo Zr Mo O O O O O O O O Mo Zr Mo O O O O O O O O Mo Zr Mo O O O O O O O O Mo Zr Mo O O O O O O O O Mo Zr Mo O O O O O O O O Mo Zr Mo O O O O O O O O Mo Zr Mo O O O O O O O O Mo Zr Mo O O O O Bi Gd O O Gd Bi Gd O O Gd Bi Gd O O Gd Bi Gd O O Gd Bi Gd O O Gd Bi Gd O O Gd Bi Gd O O Gd Bi Gd O O Gd Bi Gd O O Gd Bi Gd O O Gd Bi Gd O O Gd Bi Gd O O Gd", "substrate_atoms": 132, "positions_from_the_learned_potential_A": [[-2.48, 0.0, 6.94], [-9.35, -5.0, 7.11], [-10.57, -2.64, 7.89], [-5.38, 4.08, 7.72], [-3.75, -0.07, 8.18], [-7.48, -0.34, 8.17], [-9.19, -3.58, 8.21], [-12.39, -0.73, 7.91], [-4.15, 1.54, 8.56], [-9.34, -0.54, 9.38], [-9.82, -5.16, 9.42], [-9.03, -3.11, 10.16], [-4.53, 5.29, 10.2], [-2.98, 3.04, 10.79], [-11.22, -1.02, 10.98], [-9.79, -4.66, 11.31], [-9.12, -1.35, 11.35], [-3.26, 4.6, 11.35], [-1.68, 0.74, 11.61], [-5.96, 0.94, 11.91], [-9.96, -3.15, 12.4], [-4.95, 4.55, 12.51], [-12.24, -2.04, 13.29], [-9.75, -0.82, 13.4], [-4.27, 1.52, 13.95], [-1.58, 1.75, 14.22], [-4.47, 4.36, 14.43], [-10.59, -2.68, 14.48], [-2.94, 0.65, 14.53], [-8.51, -2.99, 14.73], [-7.32, -0.57, 15.01], [-3.15, 3.69, 15.56], [-10.58, -0.91, 15.67], [-2.94, 1.17, 16.44], [-10.37, -3.43, 16.56], [-6.2, 0.83, 17.11], [-5.01, 3.25, 17.38], [-10.58, -0.39, 17.58], [-2.93, 2.94, 17.63], [-9.05, -4.1, 17.68], [-11.95, -1.49, 17.89], [-9.26, -1.26, 18.16], [-3.77, 1.09, 18.71], [-10.76, -4.18, 18.82], [-6.05, 2.19, 19.6], [-3.56, 3.41, 19.71], [-7.63, -0.67, 20.15], [-11.78, -0.43, 20.51], [-10.32, -4.33, 20.67], [-4.39, 1.57, 20.77], [-3.53, 4.81, 20.91], [-2.28, 1.19, 21.0], [-10.67, -2.8, 21.31], [-8.99, -5.06, 21.78], [-4.02, 3.22, 22.18], [-12.71, -1.13, 22.81], [-4.23, 0.64, 22.77], [-9.19, -1.26, 23.13], [-1.39, 0.56, 23.69], [-3.66, 3.91, 24.02], [-6.17, 0.98, 23.81], [-3.01, -0.18, 23.9], [-5.16, 2.79, 24.64], [-2.32, 3.26, 24.91], [-3.94, 5.61, 25.1], [-4.91, 0.04, 25.14], [-9.43, 0.0, 6.94], [-6.83, 1.48, 7.11], [-8.05, 3.84, 7.89], [-7.9, -2.4, 7.72], [-10.7, -0.07, 8.18], [-0.53, -0.34, 8.17], [-6.67, 2.9, 8.21], [-5.44, -0.73, 7.91], [-11.1, 1.54, 8.56], [-2.38, -0.54, 9.38], [-7.3, 1.32, 9.42], [-6.51, 3.37, 10.16], [-7.06, -1.19, 10.2], [-5.5, -3.44, 10.79], [-4.27, -1.02, 10.98], [-7.27, 1.82, 11.31], [-2.17, -1.35, 11.35], [-5.78, -1.88, 11.35], [-8.64, 0.74, 11.61], [-8.48, -5.54, 11.91], [-7.44, 3.33, 12.4], [-7.47, -1.93, 12.51], [-5.29, -2.04, 13.29], [-2.79, -0.82, 13.4], [-11.22, 1.52, 13.95], [-8.53, 1.75, 14.22], [-6.99, -2.12, 14.43], [-8.07, 3.8, 14.48], [-9.89, 0.65, 14.53], [-5.99, 3.49, 14.73], [-4.8, 5.92, 15.01], [-5.67, -2.79, 15.56], [-3.63, -0.91, 15.67], [-9.89, 1.17, 16.44], [-7.85, 3.05, 16.56], [-8.72, -5.65, 17.11], [-7.53, -3.23, 17.38], [-3.63, -0.39, 17.58], [-5.46, -3.54, 17.63], [-6.53, 2.38, 17.68], [-4.99, -1.49, 17.89], [-2.3, -1.26, 18.16], [-10.73, 1.09, 18.71], [-8.24, 2.3, 18.82], [-8.57, -4.29, 19.6], [-6.08, -3.07, 19.71], [-5.0, 5.55, 20.62], [-4.96, -0.45, 20.5], [-7.75, 2.27, 20.7], [-11.33, 1.6, 20.77], [-6.33, -1.53, 20.77], [-9.17, 1.3, 21.43], [-8.03, 3.84, 21.23], [-6.38, 1.69, 21.87], [-7.17, -3.06, 21.95], [-6.41, -0.9, 22.65], [-11.15, 0.98, 22.9], [-2.77, -1.7, 24.76], [-8.24, 1.85, 24.09], [-7.46, -2.21, 23.68], [-8.75, -5.68, 23.66], [-9.44, 0.48, 23.59], [-8.7, -3.87, 24.52], [-6.31, -2.72, 24.9], [-7.59, -0.4, 24.73], [-10.28, 0.43, 25.23], [-3.93, -1.6, 37.86], [-8.84, 2.17, 35.4], [-7.26, 3.25, 34.27], [-5.51, -2.69, 34.32], [-3.94, -1.61, 33.21], [-8.83, 2.18, 31.01], [-9.23, -0.54, 28.73], [-5.47, -2.71, 27.65], [-7.27, 3.24, 27.51], [-8.95, 2.14, 26.46], [-0.78, 0.56, 37.86], [-5.68, 4.33, 35.4], [-4.1, 5.41, 34.27], [-2.35, -0.53, 34.32], [-0.78, 0.55, 33.21], [-5.68, 4.34, 31.01], [-6.22, 1.7, 28.74], [-2.34, -0.52, 27.6], [-4.1, 5.39, 27.85], [-5.63, 4.36, 26.49], [-7.09, -3.76, 37.86], [-12.0, 0.01, 35.4], [-10.42, 1.09, 34.27], [-8.67, -4.85, 34.32], [-7.09, -3.77, 33.21], [-11.99, 0.02, 31.01], [-2.97, 3.76, 28.8], [-8.68, -4.84, 27.58], [-10.4, 1.13, 27.84], [-11.96, -0.03, 26.75], [-6.15, 1.64, 37.86], [-6.62, -1.07, 35.4], [-5.04, 0.01, 34.27], [-7.73, 0.55, 34.32], [-6.15, 1.63, 33.21], [-6.62, -1.06, 31.01], [-7.11, -3.72, 28.76], [-7.73, 0.59, 27.55], [-5.03, 0.03, 27.91], [-6.48, -1.04, 26.59], [-2.99, 3.8, 37.86], [-3.46, 1.09, 35.4], [-1.88, 2.17, 34.27], [-4.57, 2.71, 34.32], [-2.99, 3.79, 33.21], [-3.46, 1.1, 31.01], [-3.86, -1.66, 28.75], [-4.59, 2.75, 27.64], [-1.87, 2.17, 27.63], [-3.55, 1.1, 26.66], [-9.31, -0.52, 37.86], [-9.78, -3.23, 35.4], [-8.2, -2.15, 34.27], [-10.89, -1.61, 34.32], [-9.31, -0.53, 33.21], [-9.77, -3.22, 31.01], [-0.8, 0.57, 28.76], [-10.85, -1.64, 27.65], [-8.18, -2.15, 27.56], [-9.78, -3.26, 26.48]], "relaxed_positions_A": [[-2.48, 0.0, 6.94], [-9.35, -5.0, 7.11], [-10.57, -2.64, 7.89], [-5.38, 4.08, 7.72], [-3.75, -0.07, 8.18], [-7.48, -0.34, 8.17], [-9.19, -3.58, 8.21], [-12.39, -0.73, 7.91], [-4.15, 1.54, 8.56], [-9.34, -0.54, 9.38], [-9.82, -5.16, 9.42], [-9.03, -3.11, 10.16], [-4.53, 5.29, 10.2], [-2.98, 3.04, 10.79], [-11.22, -1.02, 10.98], [-9.79, -4.66, 11.31], [-9.12, -1.35, 11.35], [-3.26, 4.6, 11.35], [-1.68, 0.74, 11.61], [-5.96, 0.94, 11.91], [-9.96, -3.15, 12.4], [-4.95, 4.55, 12.51], [-12.24, -2.04, 13.29], [-9.75, -0.82, 13.4], [-4.27, 1.52, 13.95], [-1.58, 1.75, 14.22], [-4.47, 4.36, 14.43], [-10.59, -2.68, 14.48], [-2.94, 0.65, 14.53], [-8.51, -2.99, 14.73], [-7.32, -0.57, 15.01], [-3.15, 3.69, 15.56], [-10.58, -0.91, 15.67], [-2.94, 1.17, 16.44], [-10.37, -3.43, 16.56], [-6.2, 0.83, 17.11], [-5.01, 3.25, 17.38], [-10.58, -0.39, 17.58], [-2.93, 2.94, 17.63], [-9.05, -4.1, 17.68], [-11.95, -1.49, 17.89], [-9.26, -1.26, 18.16], [-3.77, 1.09, 18.71], [-10.76, -4.18, 18.82], [-6.05, 2.19, 19.6], [-3.56, 3.41, 19.71], [-7.65, -0.71, 20.25], [-11.84, -0.43, 20.52], [-10.31, -4.34, 20.68], [-4.38, 1.57, 20.81], [-3.57, 4.8, 20.93], [-2.28, 1.19, 21.0], [-10.68, -2.81, 21.31], [-9.0, -5.06, 21.8], [-4.07, 3.21, 22.16], [-12.73, -1.18, 22.81], [-4.2, 0.66, 22.77], [-9.07, -1.26, 23.11], [-1.47, 0.42, 23.7], [-3.63, 3.83, 24.06], [-6.08, 0.97, 23.82], [-3.12, -0.35, 23.97], [-5.14, 2.62, 24.74], [-2.33, 3.15, 25.0], [-3.86, 5.62, 25.12], [-4.78, -0.09, 25.09], [-9.43, 0.0, 6.94], [-6.83, 1.48, 7.11], [-8.05, 3.84, 7.89], [-7.9, -2.4, 7.72], [-10.7, -0.07, 8.18], [-0.53, -0.34, 8.17], [-6.67, 2.9, 8.21], [-5.44, -0.73, 7.91], [-11.1, 1.54, 8.56], [-2.38, -0.54, 9.38], [-7.3, 1.32, 9.42], [-6.51, 3.37, 10.16], [-7.06, -1.19, 10.2], [-5.5, -3.44, 10.79], [-4.27, -1.02, 10.98], [-7.27, 1.82, 11.31], [-2.17, -1.35, 11.35], [-5.78, -1.88, 11.35], [-8.64, 0.74, 11.61], [-8.48, -5.54, 11.91], [-7.44, 3.33, 12.4], [-7.47, -1.93, 12.51], [-5.29, -2.04, 13.29], [-2.79, -0.82, 13.4], [-11.22, 1.52, 13.95], [-8.53, 1.75, 14.22], [-6.99, -2.12, 14.43], [-8.07, 3.8, 14.48], [-9.89, 0.65, 14.53], [-5.99, 3.49, 14.73], [-4.8, 5.92, 15.01], [-5.67, -2.79, 15.56], [-3.63, -0.91, 15.67], [-9.89, 1.17, 16.44], [-7.85, 3.05, 16.56], [-8.72, -5.65, 17.11], [-7.53, -3.23, 17.38], [-3.63, -0.39, 17.58], [-5.46, -3.54, 17.63], [-6.53, 2.38, 17.68], [-4.99, -1.49, 17.89], [-2.3, -1.26, 18.16], [-10.73, 1.09, 18.71], [-8.24, 2.3, 18.82], [-8.57, -4.29, 19.6], [-6.08, -3.07, 19.71], [-5.05, 5.54, 20.63], [-4.98, -0.45, 20.49], [-7.74, 2.27, 20.72], [-11.32, 1.6, 20.82], [-6.32, -1.56, 20.81], [-9.22, 1.33, 21.31], [-8.02, 3.84, 21.25], [-6.39, 1.64, 21.88], [-7.16, -3.11, 21.96], [-6.28, -1.02, 22.7], [-11.11, 0.9, 22.96], [-2.81, -1.88, 24.79], [-8.25, 1.81, 23.97], [-7.34, -2.29, 23.76], [-8.92, -5.78, 23.69], [-9.43, 0.43, 23.64], [-8.61, -4.07, 24.65], [-6.19, -2.81, 24.98], [-7.48, -0.39, 24.74], [-10.12, 0.3, 25.29], [-3.87, -1.48, 37.99], [-8.78, 2.29, 35.53], [-7.2, 3.37, 34.4], [-5.45, -2.57, 34.45], [-3.87, -1.49, 33.34], [-8.77, 2.3, 31.14], [-9.2, -0.4, 28.8], [-5.39, -2.6, 27.74], [-7.21, 3.35, 27.59], [-8.86, 2.29, 26.46], [-0.71, 0.68, 37.99], [-5.62, 4.45, 35.53], [-4.04, 5.53, 34.4], [-2.29, -0.41, 34.45], [-0.72, 0.67, 33.34], [-5.61, 4.46, 31.14], [-6.14, 1.81, 28.83], [-2.29, -0.39, 27.6], [-4.05, 5.51, 27.9], [-5.56, 4.44, 26.48], [-7.03, -3.64, 37.99], [-11.93, 0.13, 35.53], [-10.36, 1.21, 34.4], [-8.61, -4.73, 34.45], [-7.03, -3.65, 33.34], [-11.93, 0.13, 31.14], [-2.92, 3.88, 28.89], [-8.64, -4.72, 27.7], [-10.34, 1.26, 27.82], [-11.94, 0.1, 26.75], [-6.09, 1.76, 37.99], [-6.56, -0.95, 35.53], [-4.98, 0.13, 34.4], [-7.67, 0.67, 34.45], [-6.09, 1.75, 33.34], [-6.56, -0.95, 31.14], [-7.04, -3.62, 28.87], [-7.68, 0.71, 27.6], [-4.95, 0.17, 27.9], [-6.44, -0.95, 26.66], [-2.93, 3.92, 37.99], [-3.4, 1.21, 35.53], [-1.82, 2.29, 34.4], [-4.51, 2.83, 34.45], [-2.93, 3.91, 33.34], [-3.4, 1.22, 31.14], [-3.79, -1.51, 28.82], [-4.53, 2.86, 27.73], [-1.81, 2.29, 27.71], [-3.49, 1.25, 26.58], [-9.25, -0.4, 37.99], [-9.72, -3.11, 35.53], [-8.14, -2.03, 34.4], [-10.82, -1.49, 34.45], [-9.25, -0.41, 33.34], [-9.71, -3.11, 31.14], [-0.76, 0.67, 28.86], [-10.81, -1.51, 27.71], [-8.13, -2.05, 27.68], [-9.71, -3.15, 26.51]], "largest_force_eV_per_A": 0.049}, "notes_on_the_results": {"warnings": ["The joined cell has rearranged, moving an atom of O in ZrMo₂O₈ by 1.5 Å, and another search could end elsewhere.", "The crystals have begun to react or mix, and the values include that. These atoms have lost at least half of their shortest bonds to their own crystal, and are bonded to the other: 1 O of ZrMo₂O₈ (from Mo to Gd) and 1 O of ZrMo₂O₈ (from Zr to Gd)."]}, "run_times": ["structure search with the learned potential PET-MAD and D3 (192 atoms): 718 s on 16 vCPUs (AMD EPYC).", "r²SCAN+rVV10 potentials and edges of a bulk crystal in our DFT code (22 atoms): 9 s on 16 vCPUs (AMD EPYC).", "HSE06 band edges of a bulk crystal in our DFT code (22 atoms): 20 s on 60 vCPUs (AMD EPYC).", "r²SCAN+rVV10 relaxation of a slab in our DFT code, 4 runs (60 to 192 atoms): 261 to 11,658 s each on 16 vCPUs (AMD EPYC, Intel Xeon).", "r²SCAN+rVV10 single point of a slab in our DFT code (192 atoms): 1,314 s on 60 vCPUs (AMD EPYC).", "r²SCAN+rVV10 relaxation of a slab in our DFT code (132 atoms): 74 s on 16 vCPUs (AMD EPYC).", "r²SCAN+rVV10 single point of a slab in our DFT code (132 atoms): 140 s on 16 vCPUs (Intel Xeon).", "r²SCAN+rVV10 single point of a slab in our DFT code (60 atoms): 226 s on 16 vCPUs (AMD EPYC)."]}